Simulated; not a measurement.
{"material": "amorphous La₅₁Al₂₉Si₂₀ oxide", "family": "silicate, aluminate and oxynitride glasses", "design": {"Al": 29, "Mg": 0, "Sr": 0, "La": 51, "Y": 0, "Sc": 0, "Ta": 0, "Ti": 0, "nitrogen": 0}, "nominal_atomic_percent": {"La": 19.61, "Al": 11.15, "Si": 7.69, "O": 61.54}, "method": "One small cell of this glass, which a learned potential quenched from the melt. r²SCAN in the DFT code relaxed the atoms without spin, in a cell whose volume the potential had set, and HSE06 was run on the result. A gap lies between a cell's highest filled and lowest empty levels at Γ, so tail and defect states count. The formation energy is from the elements' crystals and O₂ and N₂ molecules, with no correction. The quench is many orders of magnitude faster than any real melt's, and the glass has no hydrogen or pores, so a deposited film may be denser or lighter. This composition may crystallise or unmix when it is really melted.", "check_against_measurements": "None of these values has been checked against measurements.", "atoms_in_the_cell": {"Al": 9, "La": 15, "O": 48, "Si": 6}, "shows_crystalline_order": false, "formation_energy_ev_per_atom": -3.409, "r2scan_gap_ev": 4.138, "hse06_gap_ev": 5.172, "relaxation": {"converged": true, "steps": 5, "energy_change_ev": -0.102, "largest_force_left_ev_per_angstrom": 0.046}, "structure_from_the_learned_potential": {"cubic_cell_side_angstrom": 10.467, "positions_angstrom": {"Al": [[5.371, 0.072, 0.448], [5.495, 7.688, 9.578], [3.988, 5.483, 1.098], [9.962, 3.163, 4.065], [1.548, 7.917, 5.902], [7.75, 0.17, 6.167], [2.12, 9.955, 0.784], [3.876, 1.58, 2.225], [9.303, 4.621, 1.564]], "La": [[4.822, 9.723, 7.265], [8.928, 6.02, 9.151], [1.001, 6.823, 2.029], [8.775, 10.39, 9.122], [6.889, 1.231, 3.269], [9.194, 6.018, 5.247], [6.363, 3.102, 10.081], [7.68, 7.947, 1.856], [1.363, 2.741, 0.121], [2.282, 0.974, 4.952], [4.115, 8.565, 3.426], [10.009, 2.99, 7.406], [2.772, 4.542, 4.392], [2.983, 5.634, 8.56], [6.313, 3.597, 6.23]], "O": [[10.297, 1.632, 9.279], [2.709, 2.73, 2.775], [7.096, 6.017, 3.235], [9.568, 7.836, 3.459], [1.865, 7.708, 7.645], [0.908, 0.652, 1.421], [7.709, 3.831, 8.36], [9.881, 8.248, 8.845], [10.083, 5.419, 7.258], [10.341, 8.544, 5.821], [2.228, 8.734, 2.002], [10.327, 4.571, 3.021], [2.965, 4.449, 0.145], [2.694, 9.126, 5.329], [8.903, 10.103, 1.688], [7.141, 7.448, 10.066], [5.988, 3.587, 3.818], [4.944, 9.344, 9.637], [1.469, 6.502, 4.848], [4.483, 5.509, 6.088], [6.493, 1.254, 5.586], [0.851, 2.869, 5.121], [3.158, 0.961, 7.377], [7.051, 6.089, 6.363], [3.513, 0.562, 0.762], [2.097, 3.359, 8.067], [7.773, 3.803, 1.853], [1.262, 6.754, 9.954], [1.61, 9.407, 9.708], [8.233, 9.808, 4.648], [9.244, 6.334, 1.158], [10.034, 4.12, 0.082], [0.212, 10.22, 3.751], [5.52, 4.748, 1.431], [5.479, 1.801, 1.526], [3.675, 2.905, 5.866], [4.321, 6.66, 10.324], [5.864, 9.535, 1.889], [5.121, 7.261, 7.878], [4.122, 0.501, 3.603], [7.085, 9.671, 7.441], [3.285, 6.103, 2.573], [8.679, 3.673, 5.158], [9.478, 1.878, 2.946], [4.722, 3.123, 8.251], [9.094, 0.936, 6.912], [6.733, 0.851, 9.999], [5.338, 8.031, 5.415]], "Si": [[1.016, 8.083, 9.03], [3.401, 2.567, 7.449], [6.561, 4.591, 2.685], [10.082, 0.479, 2.366], [9.694, 9.105, 4.468], [5.551, 6.724, 6.356]]}}, "structure_relaxed_by_dft": {"cubic_cell_side_angstrom": 10.467, "positions_angstrom": {"Al": [[5.362, 0.063, 0.453], [5.506, 7.69, 9.598], [3.989, 5.461, 1.11], [9.96, 3.193, 4.077], [1.552, 7.933, 5.9], [7.718, 0.159, 6.16], [2.101, 9.953, 0.79], [3.855, 1.562, 2.236], [9.334, 4.619, 1.56]], "La": [[4.771, 9.696, 7.269], [8.935, 6.022, 9.147], [0.998, 6.825, 2.042], [8.779, 10.398, 9.09], [6.892, 1.205, 3.229], [9.172, 6.046, 5.255], [6.377, 3.09, 10.064], [7.687, 7.93, 1.866], [1.391, 2.686, 0.059], [2.28, 0.979, 4.957], [4.118, 8.52, 3.44], [10.008, 3.007, 7.39], [2.773, 4.542, 4.42], [2.993, 5.659, 8.589], [6.331, 3.59, 6.224]], "O": [[10.274, 1.644, 9.254], [2.698, 2.711, 2.791], [7.083, 6.016, 3.237], [9.6, 7.858, 3.455], [1.876, 7.74, 7.645], [0.88, 0.655, 1.404], [7.728, 3.817, 8.364], [9.879, 8.246, 8.801], [10.067, 5.443, 7.244], [10.365, 8.596, 5.818], [2.225, 8.737, 2.013], [10.314, 4.614, 3.05], [2.993, 4.426, 0.127], [2.73, 9.118, 5.344], [8.855, 10.156, 1.715], [7.144, 7.434, 10.092], [6.023, 3.56, 3.8], [4.936, 9.341, 9.63], [1.472, 6.51, 4.866], [4.49, 5.508, 6.083], [6.479, 1.232, 5.525], [0.855, 2.892, 5.122], [3.133, 0.97, 7.37], [7.049, 6.073, 6.408], [3.484, 0.573, 0.752], [2.14, 3.387, 8.048], [7.792, 3.817, 1.83], [1.255, 6.77, 9.946], [1.574, 9.427, 9.713], [8.227, 9.783, 4.652], [9.255, 6.337, 1.15], [10.111, 4.12, 0.098], [0.207, 10.26, 3.754], [5.522, 4.731, 1.443], [5.453, 1.774, 1.541], [3.694, 2.89, 5.85], [4.337, 6.659, 10.36], [5.84, 9.5, 1.888], [5.106, 7.231, 7.901], [4.094, 0.456, 3.596], [7.032, 9.689, 7.438], [3.273, 6.087, 2.581], [8.688, 3.7, 5.184], [9.49, 1.913, 2.947], [4.767, 3.059, 8.228], [9.051, 0.955, 6.9], [6.729, 0.851, 10.018], [5.364, 8.016, 5.433]], "Si": [[1.007, 8.095, 9.019], [3.424, 2.564, 7.436], [6.579, 4.585, 2.678], [10.069, 0.505, 2.369], [9.705, 9.131, 4.458], [5.557, 6.715, 6.378]]}}, "run_times": ["a learned potential's quench at 7 K/ps in LAMMPS, 4 melts to a run, 4 runs (398 to 403 atoms): 3,781 to 4,160 s each on 4 vCPUs (AMD EPYC).", "a learned potential's quench of 6 small cells in LAMMPS (78 atoms): 319 s on 4 vCPUs (AMD EPYC).", "r²SCAN relaxation, 6 runs (78 atoms): 37 to 104 s each on 16 vCPUs (AMD EPYC, Intel Xeon).", "r²SCAN single point, 6 runs (78 atoms): 8 to 16 s each on 16 vCPUs (AMD EPYC, Intel Xeon).", "HSE06 single point, 6 runs (78 atoms): 16 to 53 s each on 16 vCPUs (AMD EPYC, Intel Xeon)."]}